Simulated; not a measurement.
{"formula": "Ca2Bi2O7", "space_group": "Imma", "property": "surface energy and band edges", "of": {"face": "(0 1 0)", "terminations": ["2 O, with O at 0.22 Å beneath it as cut", "CaBiO, with 2 O at 1.40 Å beneath it as cut"]}, "method": {"name": "r²SCAN on a slab", "program": "dft"}, "notes": ["The cut breaks 17.1 Ca–O (2.51 to 2.88 Å) and 6.8 Bi–O (2.07 Å) bonds per nm², for the two new faces together.", "The slab's two sides differ, so its energy and stress are their means, and any pair of numbers is in the order of the terminations.", "The slab is bare and stoichiometric. A learned potential (PET-OMat) chose its cut.", "The values leave out spin–orbit coupling."], "caution": "Some of these results are doubtful; see the notes after them.", "structure": {"cell": {"a": 7.655, "b": 10.629, "c": 7.642}, "sites": [["Ca", "4a", 0, 0, 0], ["Ca", "4c", 0.25, 0.25, 0.25], ["Bi", "4b", 0, 0, 0.5], ["Bi", "4d", 0.25, 0.25, 0.75], ["O", "4e", 0, 0.25, 0.8531], ["O", "8h", 0, 0.0971, 0.2641], ["O", "16j", 0.2177, 0.1182, 0.5525]], "relaxed_in": "r²SCAN", "starting_structure": "a guess, made by putting other elements into another crystal's structure, and relaxing or resizing it with learned potentials", "slab": {"atoms": 66, "thickness_A": 15.9, "surface_cell": {"a": 7.64, "b": 7.66, "gamma": 90.0}}}, "values": {"mean_surface_energy_J_per_m2": null, "ionisation_energy_eV": null, "electron_affinity_eV": null}, "ground_state": {"method": "r²SCAN", "program": "dft", "energy_above_hull_meV_per_atom": 0, "magnetic_order": "none"}, "notes_on_the_results": {"notes": ["As cut, the slab seems to have an electric field inside, from a polar cut or from charge that passes between its sides, and it wasn't relaxed. Another termination of this face needn't have one. Such a field tilts a slab's levels, and makes its energy depend on its thickness. So its figures are unreliable, and none is given as a value.", "The remaining notes are on the crystal's structure and ground state.", "At its size, the gap in r²SCAN is typically 20 to 40% too narrow, by our tests, and can be under half the real one."], "on_the_method": {"known_error": "None applies, since it gives no value."}}, "run_times": {"this_property": ["The learned potential PET-OMat, first guess at the structure, which DFT may not use (22 atoms): 13 s on 4 vCPUs (AMD EPYC).", "The learned potential PET-OMat, screening and relaxations of candidate slabs, 4 runs (at most 128 atoms): from 1.7 min (1 face) to 13 min (12 faces) on 16 vCPUs, summing to 27 min.", "r²SCAN single point, 28 runs: from 15 s (44 atoms, 24 k-points) to 19 min (132 atoms, 40 k-points, cell with vacuum) on 16 vCPUs (AMD EPYC), summing to 1.8 h.", "r²SCAN single point, 4 runs: from 19 s (22 atoms, 42 k-points) to 77 s (44 atoms, 9 k-points, cell with vacuum) on 4 vCPUs (AMD EPYC), summing to 2.3 min.", "r²SCAN relaxation in a fixed cell, 6 runs (cell with vacuum): from 48 s (44 atoms, 9 k-points, 6 steps) to 9.1 min (110 atoms, 20 k-points, 9 steps) on 16 vCPUs (AMD EPYC), summing to 21 min.", "r²SCAN single point with band energies, 2 runs (bands at 17 k-points, cell with vacuum): 6.8 min (132 atoms, 12 k-points) and 10 min (110 atoms, 40 k-points) on 16 vCPUs (AMD EPYC).", "r²SCAN single point with band energies, 2 runs (22 atoms, bands at 1 k-point): 16 s (3×3×3 k-mesh) and 20 s (48 k-points) on 4 vCPUs (AMD EPYC).", "HSE06 single point with band energies (22 atoms, 48 k-points, bands at 1 k-point): 38 s on 16 vCPUs (AMD EPYC).", "HSE06 single point (88 atoms, 6 k-points, cell with vacuum): 57 min on 32 vCPUs (AMD EPYC).", "HSE06 single point (66 atoms, 6 k-points, cell with vacuum): 50 min on 16 vCPUs (AMD EPYC).", "Together these used 91 vCPU-hours.", "These runs were for 8 cuts of its faces together."]}}